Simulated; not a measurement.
{"formula": "Sr3Pd8Au", "space_group": "R-3m", "property": "plasma frequency and Fermi velocity", "method": {"name": "r²SCAN", "program": "The DFT code and BoltzTraP2 26.3.1", "known_error": "In our tests on 28 metals, its plasma frequencies missed the measured ones by 13% in the median and were mostly too high, most of all in the magnets Fe and FeSn, at 1.7 and 2.6 times the measured."}, "notes": ["BoltzTraP2 interpolated the bands from 1794 irreducible k-points. The sums over the Fermi surface are at 300 K, without spin–orbit coupling. The plasma frequency is Drude's, unscreened. All electrons are taken to have one mean free path λ, which isn't calculated. Correlations that make electrons heavier are left out."], "values": {"plasma_frequency_eV": 2.57, "rms_fermi_velocity_1e5_m_per_s": 3.05, "resistivity_times_mean_free_path_1e-16_ohm_m2": 28.2, "lowest_plasma_frequency_eV": 1.82, "highest_plasma_frequency_eV": 2.87, "resistivity_times_mean_free_path_along_best_axis_1e-16_ohm_m2": 22.7, "resistivity_times_mean_free_path_along_worst_axis_1e-16_ohm_m2": 54.7}, "structure": {"cell": {"a": 5.491, "c": 27.054}, "sites": [["Sr", "3a", 0, 0, 0], ["Sr", "6c", 0, 0, 0.1384], ["Pd", "6c", 0, 0, 0.3326], ["Pd", "18h", 0.1658, 0.8342, 0.2506], ["Au", "3b", 0, 0, 0.5]], "relaxed_in": "r²SCAN", "starting_structure": "a guess, made by putting other elements into another crystal's structure, and relaxing or resizing it with learned potentials"}, "ground_state": {"method": "r²SCAN", "program": "dft", "energy_above_hull_meV_per_atom": 0, "magnetic_order": "none"}, "notes_on_the_results": {"notes": ["The plasma frequency is 2.87 eV in the ab plane and 1.82 along c, with a root mean square of 2.57. On their own k-mesh, these sums have 0.53 states per eV and atom at the Fermi level.", "The resistivity times λ is 22.7 × 10⁻¹⁶ Ω m² in the ab plane and 54.7 along c, with a harmonic mean of 28.2."]}, "run_times": {"this_property": ["r²SCAN single point with band energies (12 atoms, 196 k-points, bands at 48 k-points): 26 s on 4 vCPUs (AMD EPYC).", "r²SCAN single point with band energies, 10 runs (12 atoms, 196 k-points): from 13 s (bands at 98 k-points) to 32 s (bands at 320 k-points) on 16 vCPUs (AMD EPYC), summing to 4.5 min.", "BoltzTraP2, band interpolation and Boltzmann transport, 5 runs (12 atoms): from 4 s (7 bands, 48 irreducible k-points) to 27 s (8 bands, 1,794 irreducible k-points) on 4 vCPUs (AMD EPYC), summing to 50 s.", "Together these used 78 vCPU-minutes."]}}